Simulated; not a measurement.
{"formula": "AgIrF5", "space_group": "C2/c", "property": "magnetic ground state among collinear orders", "method": {"name": "r²SCAN", "program": "The DFT code, and the DFT code for spin–orbit coupling, in r²SCAN's locally collinear form", "known_error": "On insulators without a U in our tests, it told rightly whether a magnet has a net moment or is an antiferromagnet in 124 of 135, missed measured ordered moments by 0.4 μB on average, and gave an order to 9 of 22 that really have none. Its competing phases and elements may have used any of our builds. Put on one zero, their energies agreed within 0.13 meV per atom in nine of ten, but about one magnetic run in fifty ended in another state."}, "notes": ["The moments are spins alone, and a site's is that within a sphere whose radius is about 0.4 of its atom's shortest bond. That holds only a third to three quarters of a 4d or 5d ion's spin.", "A label such as F2 counts that element's sites, in the structure's order.", "The values with spin–orbit coupling rest on a further run, with no atom moved and the spins started along c. All the others leave it out.", "The magnetic orders were compared without spin–orbit coupling, which is strong on Ir, and can change which is lowest."], "caution": "Some of these results are doubtful; see the notes after them.", "values": {"magnetic_order": "antiferromagnetic", "kind_of_order_is_decided_in_this_method": false, "net_moment_μB_per_formula_unit": 0.0, "site_moments_μB": {"Ir": [0.47, -0.47], "F2": [0.07, -0.07], "F3": [0.05, -0.05]}, "with_spin_orbit": {"sizes_of_spin_moments_μB": {"Ir": 0.32}}, "without_it_on_the_same_k_points": {"sizes_of_spin_moments_μB": {"Ir": 0.48}}, "list_of_orders": [{"order": "the ground state's order (spins opposed in all of the Ir–Ir pairs at 3.69 Å and half at 5.58 Å)", "energy_meV_per_magnetic_atom": -0.5}, {"order": "spins opposed in none of the Ir–Ir pairs at 3.69 Å and half at 5.58 Å", "energy_meV_per_magnetic_atom": -0.2}, {"order": "spins opposed in half of the Ir–Ir pairs at 3.69 Å and none at 5.58 Å", "energy_meV_per_magnetic_atom": 0.0}, {"order": "parallel spins", "energy_meV_per_magnetic_atom": 0}]}, "structure": {"cell": {"a": 7.82, "b": 7.97, "c": 7.37, "beta": 115.85}, "sites": [["Ag", "4a", 0, 0, 0], ["Ir", "4b", 0, 0.5, 0], ["F", "4e", 0, 0.4004, 0.25], ["F", "8f", 0.0612, 0.2764, 0.9536], ["F", "8f", 0.2319, 0.0502, 0.358]], "relaxed_in": "r²SCAN", "starting_structure": "a guess, made by putting other elements into another crystal's structure, and relaxing or resizing it with learned potentials"}, "ground_state": {"method": "r²SCAN", "program": "The DFT code, and the DFT code for spin–orbit coupling, in r²SCAN's locally collinear form", "energy_above_hull_meV_per_atom": 14}, "notes_on_the_results": {"notes": ["By their coarse meshes of k-points, the list's energies can be several meV off.", "The lowest orders that were compared lie within 1 meV per magnetic atom of each other, so in this method the crystal would order only below about 10 K, if at all, unless other pairs of spins couple more strongly.", "The crystal lies 14 meV per atom above another structure of this formula, one built by analogy with a form of AgGeF₅, in space group C2/c too but with its atoms arranged differently.", "The magnetic order is undecided, since the lowest states are too close to rank with confidence. One of them has a net moment of 1.0 μB per formula unit, and the values are for another. Spins are opposed in all of the Ir–Ir pairs at 3.69 Å. The spins form alternating (1 1 −2) layers, 3.3 Å apart.", "This is the lowest state found from nine collinear starts. The list's distances and energies, per Ir, are from rougher runs with fewer k-points, on the structure relaxed from parallel spins. With the full k-points, and relaxed only where that promised a gain, this state lies 0.4 meV per Ir below parallel spins. Relaxing this order promised next to no gain, so its structure is the one to which the parallel start relaxed. The gap depends on the order: in r²SCAN and on the same k-points, another state, with a net moment of 1.0 μB per formula unit, has a gap that is 0.15 eV narrower. The list leaves out further states, from 0.0 up.", "Without a U, the gap in r²SCAN of a compound with moments on an open d shell can be several times too narrow.", "The two runs' gaps are 0.55 eV with the coupling and 0.55 eV without it, and the gap that is given adds that change to the ground state's own. With the coupling, single spins ended up to 24° from their starting order and axis, so its changes include that.", "With spin–orbit coupling, Ir's spin density can point many ways within each atom, and r²SCAN has no unique form for that. The run with it takes the locally collinear form, which follows the spin's direction at each point. The gap and Ir's spin can depend strongly on that choice, and on the code. The projected form, which is the DFT code's default and takes only the spin along one axis, tends to give narrower gaps, and the multicollinear form wider ones. None is known to be the most accurate.", "The integral of the spin density's size, whatever its direction, is 1.02 μB per formula unit with the coupling and 1.04 without it."]}}